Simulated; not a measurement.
{"film": "amorphous In–W oxide (In:W = 5:1)", "defect": "an oxygen vacancy", "series": "Oxygen vacancies in amorphous In–W oxide (In:W = 5:1), from site to site", "method": "Plane-wave PAW DFT in our DFT code, at the one k-point (¼, ¼, ¼) and at the film's own fixed lattice. r²SCAN found the structures, with the middle of a smooth cutoff at 330 eV in the searches and then at 540 eV. HSE06, DD-PBE0 and HISS are single points at those structures, at 510 eV. DD-PBE0 has 1/ε∞ = 0.258 of exact exchange, by the film's calculated ε∞, and HISS is a double range-separated hybrid. An even number of electrons was relaxed without spin, and then tested for a lower magnetic state in r²SCAN, but in the hybrids' single points only at saddles with a narrow gap, and where W has about a fifth or more of r²SCAN's highest filled level. \"HSE06, relaxed\" is no single point, but has each structure converged again in HSE06. At each charge DFT relaxed starting structures about the site, and for a full shell that stayed there a learned potential proposed more. The lowest form at the site was taken, which needn't be the lowest in the cell. Where hops were searched, it then settled, step by step, into any lower minimum that it reaches with its electrons kept, either over less than 0.2 eV or, if that minimum is no hop away, by a way no higher than its lowest hop. Values are for the settled form unless they say otherwise. No search was made for single electrons on one or two W ions, which r²SCAN may not hold. A vacancy lies at that O site of the perfect film which is left over when all O are matched to those by the least movement, so it can move while trapped electrons stay on some of the same metals. An ionised one often settles at another site, and its main level then includes that move. Annealing, which wasn't done, would let an ionised one find lower sites and the glass close up further about it, and so raise its levels. Where no other start held two electrons, some moved metals or an O by 1 to 3 Å to make room for them, and how fast such a form arises is unknown. A hop moves an O or H by over 1.5 Å to another site, or changes what an H is bonded to. It keeps any trapped electrons at every minimum and saddle on its way, and in r²SCAN has a barrier back of at least 0.15 eV. Its barrier is r²SCAN's highest saddle over the start, with no zero-point energy or correction for images. Where it has several, those within 0.1 eV of that one were tested too, and some lower ones, as where its prefactor is large. Its rate adds the waiting time over any of them that lengthens the wait by a quarter or more in some method. An untested one may still be the slowest. A rate is along that one way, and counts no time in any minimum but the start. A hop's end may fall further. A single hop may be undone, so these aren't the activation energies of diffusion. Climbing-image nudged elastic bands (NEBs) ran towards the likeliest neighbouring minima. A saddle was sought at each hump, and any that converged was relaxed down both sides, until saddles, or NEBs with no hump, joined the two ends, or a few rounds had run. The lowest hops found are given, with each sort of end in turn. Rates are from harmonic transition-state theory with quantum modes and no thermal expansion, times Skodje and Truhlar's tunnelling factor for a parabolic barrier. A prefactor is one saddle's rate divided by exp(−barrier/kT), so it includes the zero-point energy, which the barrier leaves out. Every method's rate has r²SCAN's prefactor, in which any other mode within 15 cm⁻¹ of zero counts as 15. The modes are the whole cell's, at the lower cutoff. Structures and charges are r²SCAN's. A metal counts as bonded to O and to H within 2.65 and 2.45 Å for In and 2.55 and 2.25 Å for W. A bond to O is broken or made if it passes that by 0.15 Å on both sides. Coordinates are in Å from the O, the vacant site, the H or the middle of two H.", "film's_making": "The film is modelled by 6 cubic and periodic cells of 165 atoms, with no surface and no hydrogen of their own. They're fully oxidised (In at +3, W at +6), so no cation dopes them, and they have no carriers. A learned potential cooled each from a melt, at 30 K/ps from 1,900 to 700 K, at no pressure. Its cations began mixed at random, and cells so small can't show whether they would separate. r²SCAN relaxed the cells to zero pressure, though a cube keeps a shear stress, mostly of 1 to 2 GPa, and aged them: it put a vacancy (neutral, and +2) or a proton at each O, or a hydride beside each metal atom, relaxed, undid that and relaxed again, and kept forms that were over 0.04 eV lower with no O–O or metal–metal bond. A wider search can still find lower ones. A sputtered or ALD film isn't made so, and its structure may differ.", "known_errors": "A random sample of defects was repeated, across some tens of amorphous oxides of In or Sn with various other cations. At the same structures, 55 r²SCAN barriers differed in VASP by 0.04 eV (root mean square; 5% of their mean). Against the RPA at the same structures, 227 barriers differed by 14% of their mean in r²SCAN, 8% in HSE06, 7% in DD-PBE0 and 18% in HISS (root mean squares). On average r²SCAN's were 7% lower, and HISS's 7% higher. The following tests are of the same methods in amorphous In–Ga–Zn oxides, and not in this film. At 34 sites r²SCAN's search was repeated with twice the effort and another seed. Of their 50 lowest barriers, 37 stayed within 0.05 eV. The rest moved by a median of 24%, and three several-fold, mostly as the defect began in another form. At the full cutoff and with opposite finite differences, 12 hops' r²SCAN prefactors moved by 0.08 of a decade (root mean square; 20%), but the harmonic approximation itself wasn't tested. Converged again in cells eight times as large, in r²SCAN at the lower cutoff, 61 barriers moved by 0.10 eV (root mean square; 12% of their mean), and most where the defect rearranges the film widely. Nine more had saddles whose filled level lay over r²SCAN's conduction edge or within 0.3 eV of it, and at least four of those ionised. Even with their electrons kept at the defect, the nine fell by 25% on average (17% in HSE06 at those structures), and two by over 75%. ", "lab_check": "Nothing that this method gives for defects in this film has been checked against measurements. Against six measured amorphous oxides with Sn or Mg, HSE06's gaps were on average 31% too narrow, and HISS's and DD-PBE0's 12 and 15% off (root mean squares). What follows is of the same method in oxides of In, Ga and Zn alone. We found no measured barrier or rate that is known to be this defect's, so these values are unchecked. Models of films' anneals and transistors' drift that were built on like calculations have missed their tests against measurements.", "cell": {"atoms": "In50 W10 O105", "side_Å": 13.28, "film's_density_g/cm³": 6.73}, "site": "cell 2, site 117 (In2W), an O that was chosen at random, apart from its cell's others", "charges": [{"charge": "+2", "start": {"vacant_O_site_in_the_perfect_film,_which_isn't_the_chosen_one": {"its_metals_(and_how_many_O_each_has)": "W at 1.78 Å (6 O), In at 2.13 Å (5 O)", "Bader_charge_e": -1.06, "electron's_potential_energy_over_the_mean_at_O_eV": -0.51}}, "search": "18 relaxations at neighbouring places, 30 NEBs and 42 saddles", "hops": [{"hop": "the vacancy moves", "saddles_on_the_way": 2, "film's_change": {"furthest_move": "O by 2.16 Å", "move_over_0.5_Å": "4 O, 1 In and 1 W", "bonds_broken": "3 In–O", "bonds_made": "3 In–O"}, "saddle": {"its_unstable_mode_moves_most": "O", "moving_O's_metals": "W at 1.74 Å (5 O)", "atoms_within_3.5_Å_of_the_moving_O_xyz": "O 0.00 0.00 0.00; W -1.18 0.46 -1.19; O 0.11 1.58 -2.09; O -2.47 -0.86 -0.46; O -2.29 1.83 -0.67; O 0.15 -3.01 -0.33; O -2.24 -0.10 2.10; In -0.70 0.97 2.91; O 1.29 0.46 2.95; O -1.57 -0.29 -2.84; O 1.64 2.85 0.96; In 1.64 2.81 -1.11", "imaginary_wavenumber_cm⁻¹": 40}, "end": {"metals_about_the_emptied_site": "InW"}, "end_over_the_start_eV": {"r²SCAN": 0.14, "HSE06": 0.11, "DD-PBE0": 0.11, "HISS": 0.07, "HSE06, relaxed": 0.12}, "barrier_eV": {"r²SCAN": 0.41, "HSE06": 0.36, "DD-PBE0": 0.37, "HISS": 0.37, "HSE06, relaxed": 0.35}, "barrier's_range_across_methods": {"eV": 0.06, "percent_of_their_mean": 16}, "zero-point_change_eV": 0.0, "rates": {"100 °C": {"prefactor_THz": 9.1, "log10_of_the_rate_per_second": {"r²SCAN": 7.5, "HSE06": 8.0, "DD-PBE0": 8.0, "HISS": 8.0, "HSE06, relaxed": 8.3}, "range_in_decades": 0.8}, "250 °C": {"prefactor_THz": 9.7, "log10_of_the_rate_per_second": {"r²SCAN": 9.1, "HSE06": 9.5, "DD-PBE0": 9.4, "HISS": 9.4, "HSE06, relaxed": 9.6}, "range_in_decades": 0.6}, "400 °C": {"prefactor_THz": 10.0, "log10_of_the_rate_per_second": {"r²SCAN": 9.9, "HSE06": 10.3, "DD-PBE0": 10.2, "HISS": 10.2, "HSE06, relaxed": 10.4}, "range_in_decades": 0.4}}}, {"hop": "the vacancy moves", "saddles_on_the_way": 2, "film's_change": {"furthest_move": "O by 3.09 Å", "move_over_0.5_Å": "6 O, 2 In and 1 W", "bonds_broken": "7 In–O", "bonds_made": "5 In–O"}, "saddle": {"its_unstable_mode_moves_most": "O", "moving_O's_metals": "W at 1.78 Å (5 O), In at 2.10 Å (6 O)", "atoms_within_3.5_Å_of_the_moving_O_xyz": "O 0.00 0.00 0.00; W 0.30 -1.73 0.27; In -0.69 1.95 -0.37; O 0.96 -1.53 1.90; O -0.43 -1.86 -1.82; O 1.58 2.24 -0.57; O -0.64 1.33 -2.39; In 0.56 -0.22 -2.79; O 1.76 -2.33 -0.56; O -1.15 -2.79 0.73; O -0.52 2.73 1.79; O -2.71 2.02 0.02; In 3.18 1.17 0.06", "imaginary_wavenumber_cm⁻¹": 60}, "end": {"metals_about_the_emptied_site": "In2W"}, "end_over_the_start_eV": {"r²SCAN": 0.31, "HSE06": 0.25, "DD-PBE0": 0.24, "HISS": 0.14}, "barrier_eV": {"r²SCAN": 0.76, "HSE06": 0.59, "DD-PBE0": 0.58, "HISS": 0.44, "HSE06, relaxed": 0.6}, "barrier's_range_across_methods": {"eV": 0.33, "percent_of_their_mean": 55}, "zero-point_change_eV": 0.05, "rates": {"100 °C": {"prefactor_THz": 0.31, "log10_of_the_rate_per_second": {"r²SCAN": 1.2, "HSE06": 3.6, "DD-PBE0": 3.7, "HISS": 5.6, "HSE06, relaxed": 3.3}, "range_in_decades": 4.4}, "250 °C": {"prefactor_THz": 0.41, "log10_of_the_rate_per_second": {"r²SCAN": 4.3, "HSE06": 6.0, "DD-PBE0": 6.0, "HISS": 7.4, "HSE06, relaxed": 5.8}, "range_in_decades": 3.1}, "400 °C": {"prefactor_THz": 0.47, "log10_of_the_rate_per_second": {"r²SCAN": 6.0, "HSE06": 7.3, "DD-PBE0": 7.3, "HISS": 8.4, "HSE06, relaxed": 7.1}, "range_in_decades": 2.4}}, "notes": ["At the end, relaxing in HSE06 led to another structure, with a move of 1.0 Å, so that has no value."]}], "notes": ["1 of the lowest hops didn't hold at the full cutoff."]}, {"charge": "0", "start": {"vacant_O_site_in_the_perfect_film": {"its_metals_(and_how_many_O_each_has)": "W at 1.98 Å (6 O), In at 2.13 Å (6 O), In at 2.13 Å (5 O)", "Bader_charge_e": -1.25, "electron's_potential_energy_over_the_mean_at_O_eV": 0.26}, "trapped_electrons": {"of_the_highest_filled_level": "In with 4 O has 19% (and gains 0.55 e), In with 5 O has 18% (and gains 0.55 e)", "closest_of_those_metals": "In–In at 2.76 Å, against 3.15 in the perfect film"}}, "search": "15 relaxations at neighbouring places, 17 NEBs and 21 saddles", "ionising": "It can give electrons to the conduction band. In r²SCAN the lowest such way found has its top 0.30 eV over the start. That is only an upper bound, and has no rate, since the band lies well over its true edge at this k-point.", "hops": "None with a converged saddle and its electrons trapped all the way was found within about 3.5 eV, which doesn't show that there is none.", "notes": ["The search went on past any minimum in which its electrons stayed on the same two metals, or in the same lone pair of a Sn, Sb or Ge, and counted that as its own site."]}], "note_on_the_runs": "A run of rough relaxations has up to four, with the time of all and the steps of the longest.", "run_times": ["rough r²SCAN relaxations of a search, in our DFT code, 11 runs (164 atoms): 240 to 1,379 s each on 4 vCPUs (AMD EPYC, Intel Xeon).", "rough r²SCAN bands, with their saddles and descents, in our DFT code, 47 runs (164 atoms): 609 to 6,237 s each on 4 vCPUs (AMD EPYC, Intel Xeon).", "r²SCAN saddle search and single point, in our DFT code, 3 runs (164 atoms): 341 to 1,422 s each on 8 vCPUs (AMD EPYC, Intel Xeon).", "single points in HSE06, DD-PBE0, HISS, with the search for lower states, in our DFT code, 5 runs (164 atoms): 45 to 61 s each on one H100.", "HSE06 saddle search and single point, in our DFT code, 2 runs (164 atoms): 40 to 60 s each on one H100.", "r²SCAN relaxation and single point, in our DFT code, 3 runs (164 atoms): 480 to 665 s each on 8 vCPUs (Intel Xeon).", "HSE06 relaxation and single point, in our DFT code, 3 runs (164 atoms): 25 to 34 s each on one H100.", "the whole cell's rough r²SCAN force constants, by finite differences, in our DFT code, 5 runs (164 atoms): 188 to 217 s each on one H100.", "single points in r²SCAN, HSE06, DD-PBE0, HISS, with the search for lower states, in our DFT code, 2 runs (164 atoms): 67 to 74 s each on one H100."]}